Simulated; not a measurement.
{"material": "Fd-3m Pd₁₃Te₃(100) on Fm-3m ScN(100)", "family": "metals on semiconductors and insulators", "design": {"substrate": "ScN", "film": "Pd13Te3", "fit": 1}, "method": "One abrupt interface between two stoichiometric slabs in vacuum, at 0 K, with the film strained to the substrate. Indices are on the axes of each space group's standard setting. Each crystal was relaxed beforehand in r²SCAN+rVV10 in VASP. The learned potential PET-MAD ranked its faces and endings, and with D3 chose the arrangement, and but for magnetic metals and some other magnets set the film's thinning and inner displacements and each slab's far face, which DFT holds as they are. r²SCAN+rVV10 in our DFT code (PAW, 480 eV, dipole correction) relaxed up to 6 Å on each side of the interface, and the same atoms of each slab alone, for up to three pairs of endings. The values are those of the pair with the highest work of separation less the cost of its two cuts, which is the potential's less what the bare slabs gain in DFT. Band edges are those of the unstrained bulk crystals in HSE06, plus any spin–orbit shift from r²SCAN in VASP, lined up by the atoms' potentials in each slab's middle, and followed to the interface along any field there.", "check_against_measurements": {"summary": "The barriers were compared with published measurements on 249 pairs, whatever face was measured and with a pair's two barriers related by its measured gap, and were 0.45 eV off for electrons and 0.53 for holes (root mean square), with the largest misses on wide gaps. Their differences between two substrates under one metal beat predicting none, though for electrons only narrowly without the gaps of over 5 eV, but those between two metals on one substrate didn't: they were 0.44 eV off against 0.38, though 70% of those measured at 0.2 eV or more had the right sign. The works were compared with those of 62 pairs, mostly from liquid drops on ceramics or glass and then raised by 28% (the median by which the solid metals' calculated surface energies exceed their liquids' measured surface tensions), and were 0.76 J/m² too high on average, most of all on nitrides, SiC and diamond, and their differences were worse than predicting none (1.04 against 0.54 J/m²). The dipole is unchecked. Where two metals' barriers were calculated to differ by 0.65 eV or more, the measured difference was typically a third of that, so a ranking of metals is the calculation's, and may not hold in real contacts. The 25 electron barriers that were calculated at 0.6 eV or less, with 1.5 eV or more for holes, were 0.5 eV too low on average. About a fifth of the library was added after this comparison: most of its magnets, ordered alloys and semimetals, every crystal of over 24 atoms, and those with Pr, Nd or a noble gas. Eleven electron barriers with those metals, seven of them Cr's, were then 0.77 eV off, or 0.43 without Cr on BN, which was 2.2 eV too low. Three more were stopped unfinished.", "properties": {"electron barrier": {"bar": "missed, with an error in a change of substrate of 0.63 eV, against a bar of 0.40 and 1.31 for predicting no change", "least_change_taken_as_resolved": "0.65 eV"}, "hole barrier": {"bar": "missed, with an error in a change of substrate of 0.80 eV, against a bar of 0.40 and 1.71 for predicting no change", "least_change_taken_as_resolved": "0.8 eV"}}, "failed": {"a barrier's change between two metals on one substrate": "an error of 0.44 eV, against a bar of 0.40 and 0.38 for predicting no change", "work of separation": "an error in a change of 1.04 J/m², against a bar of 0.45 and 0.54 for predicting no change"}}, "known_limit": "Against measurements of liquid metals on crystals with a gap, this method's works of separation did worse than predicting no change. They are those of ideal, clean faces, and can be many times the measured ones, above all on diamond, SiC and nitrides. Our DFT code often warns that a k-mesh, which is shifted off Γ, lacks the crystal's symmetry. For 107 bulk crystals with that warning, the HSE06 gaps were within 0.1 eV of VASP's. Its effect on the slabs is untested.", "warnings": ["Only those faces of Pd₁₃Te₃ that have small cells were tried, so it may have one of lower energy.", "Nothing tests how far the two crystals would react in time, or whether this interface could be grown. Other faces, endings or oxygen contents can give very different values."], "caution": "Some of these results are doubtful; see the notes after them.", "substrate": {"formula": "ScN", "space_group": "Fm-3m", "lattice_lengths_A": [4.503, 4.503, 4.503], "face": "(100)", "cells_in_the_ending": 1, "outer_planes_before_relaxing": "ScN, ScN at 2.3 Å", "on_the_relaxed_bare_face": "each element's outermost atom lies at a depth of 0.0 Å for N and 0.0 Å for Sc", "hse06_gap_eV": 0.92, "r2scan_rvv10_gap_without_spin_orbit_coupling_eV": 0.32, "spin_orbit_coupling_included": false, "bare_ionisation_energy_eV": 4.22, "bare_electron_affinity_eV": 3.3}, "film": {"formula": "Pd13Te3", "space_group": "Fd-3m", "lattice_lengths_A": [12.745, 12.745, 12.745], "face": "(100)", "cells_in_the_ending": 1, "outer_planes_before_relaxing": "Pd₆Te, Pd at 0.3 Å, Pd₆Te₂ at 1.8 Å", "on_the_relaxed_bare_face": "each element's outermost atom lies at a depth of 0.0 Å for Te and 0.0 Å for Pd", "note": "The lattice lengths are the unstrained crystal's, and the bare levels the strained film's.", "bare_work_function_eV": 4.73}, "fit": "1 cell of Pd₁₃Te₃(100) on 8 of ScN(100), with [01-1] along [001], in 81.1 Å² and 224 atoms; the film is strained by −0.1% and −0.1% in the plane and +0.2% along its normal", "values": {"electron_barrier_eV": 0.15, "hole_barrier_eV": 0.77, "work_of_separation_J_per_m2": 2.34, "shortest_distance_across_A": 2.06, "interface_dipole_eV": 1.27}, "standard_errors": {"electron_barrier_eV": 0.2, "hole_barrier_eV": 0.2, "interface_dipole_eV": 0.2}, "definitions": {"electron_barrier_eV": "The substrate's conduction edge less the Fermi level.", "hole_barrier_eV": "The Fermi level less the substrate's valence edge.", "work_of_separation_J_per_m2": "The energy to part the interface into two relaxed slabs, with the film still strained.", "shortest_distance_across_A": "The shortest distance between an atom of the substrate and one of the film.", "interface_dipole_eV": "How far joining raises the film's levels against the substrate's, from where a common vacuum level puts them.", "standard_errors": "Rough allowances for tied endings, a field in a slab, charge in r²SCAN's bands or a semimetal's gap on the k-mesh. They aren't statistical, and leave out the method's own error."}, "search": ["the learned potential PET-MAD, with D3's dispersion, relaxed 30 placings of 3 pairs of endings, and has a work of separation of 2.59 J/m² for this one", "ScN ends, before relaxing and in one cell of its face, in ScN, ScN at 2.3 Å", "Pd₁₃Te₃ ends, before relaxing and in one cell of its face, in Pd₆Te, Pd at 0.3 Å, Pd₆Te₂ at 1.8 Å"], "other_endings": ["in the same DFT with Pd₁₃Te₃ ending in Pd₃Te, Pd₆Te at 1.7 Å, Pd at 1.9 Å (the cut goes through a plane of Pd₆Te₂, and leaves it partly filled, with Pd₃Te), which ranks 0.78 J/m² behind: electron barrier 0.27 eV, hole barrier 0.65 eV, dipole +1.18 eV and work of separation 1.54 J/m², with a bare work function of 4.75 eV for Pd₁₃Te₃ and Pd–N nearest across (its joined cell's furthest atom, of Te, moved 0.55 Å; less sure, for charge in r²SCAN's own bands and a rearranged bare slab)", "in the same DFT with Pd₁₃Te₃ ending in Pd₃Te, Pd₆Te at 1.6 Å, Pd at 1.8 Å (the cut goes through a plane of Pd₆Te₂, and leaves it partly filled, with Pd₃Te), which ranks 0.80 J/m² behind: electron barrier 0.24 eV, hole barrier 0.68 eV, dipole +1.17 eV and work of separation 1.52 J/m², with a bare work function of 4.71 eV for Pd₁₃Te₃ and Pd–N nearest across (its joined cell's furthest atom, of Te, moved 0.60 Å; less sure, for charge in r²SCAN's own bands)"], "bonding": "shortest distance across 2.06 Å (Pd–N, the film's atom first); contacts within 1.17 times their covalent radii and 0.7 Å of both atoms' shortest: Pd–N 8.6 per nm² at 2.06–2.17 Å, Te–N 1.2 per nm² at 2.38 Å, Pd–Sc 2.5 per nm² at 3.58 Å", "structure": {"cell_A": [[6.369, 6.369, 0.0], [-6.369, 6.369, 0.0], [0.0, 0.0, 48.0]], "symbols": "Sc N Sc N Sc N Sc N Sc N Sc N Sc N Sc N Sc N Sc N Sc N Sc N Sc N Sc N Sc N Sc N Sc N Sc N Sc N Sc N Sc N Sc N Sc N Sc N Sc N Sc N Sc N Sc N Sc N Sc N Sc N Sc N Sc N Sc N Sc N Sc N Sc N Sc N Sc N Sc N Sc N Sc N Sc N Sc N Sc N Sc N Sc N Sc N Sc N Sc N Sc N Sc N Sc N Sc N Sc N Sc N Sc N Sc N Sc N Sc N Sc N Sc N Sc N Sc N Sc N Sc N Sc N Sc N Sc N Sc N Sc N Sc N Sc N Sc N Sc N Sc N Sc N Sc N Sc N Sc N Pd Pd Pd Pd Te Te Pd Pd Pd Pd Pd Pd Pd Pd Te Pd Pd Pd Pd Pd Te Te Pd Pd Pd Pd Pd Pd Pd Pd Te Pd Pd Pd Pd Pd Te Te Pd Pd Pd Pd Pd Pd Pd Pd Te Pd Pd Pd Pd Pd Te Te Pd Pd Pd Pd Pd Pd Pd Pd Te Pd", "substrate_atoms": 160, "positions_from_the_learned_potential_A": [[-1.59, 4.78, 7.4], [3.18, 9.55, 7.37], [-3.18, 3.18, 9.57], [-1.59, 4.78, 9.56], [-1.59, 4.78, 11.79], [3.18, 9.55, 11.79], [-3.18, 3.18, 14.04], [-1.59, 4.78, 14.04], [-1.59, 4.78, 16.3], [-3.18, 3.18, 16.3], [3.18, 9.55, 18.55], [-1.59, 4.78, 18.55], [-1.59, 4.78, 20.8], [3.18, 9.55, 20.8], [3.18, 9.55, 23.02], [-1.59, 4.78, 23.01], [-1.59, 4.78, 25.23], [3.18, 9.55, 25.25], [-3.18, 3.18, 27.45], [-1.59, 4.78, 27.37], [-1.59, 7.96, 7.4], [-3.18, 6.37, 7.37], [-3.18, 6.37, 9.57], [-1.59, 7.96, 9.56], [-1.59, 7.96, 11.79], [-3.18, 6.37, 11.79], [-3.18, 6.37, 14.04], [-1.59, 7.96, 14.04], [-1.59, 7.96, 16.3], [-3.18, 6.37, 16.3], [-3.18, 6.37, 18.55], [-1.59, 7.96, 18.55], [-1.59, 7.96, 20.8], [-3.18, 6.37, 20.8], [-3.18, 6.37, 23.02], [-1.59, 7.96, 23.01], [-1.59, 7.96, 25.24], [-3.18, 6.37, 25.25], [-3.18, 6.37, 27.45], [-1.6, 7.96, 27.38], [-4.78, 7.96, 7.4], [0.0, 12.74, 7.37], [-6.37, 6.37, 9.57], [1.59, 1.59, 9.56], [1.59, 1.59, 11.79], [0.0, 0.0, 11.79], [0.0, 0.0, 14.04], [1.59, 1.59, 14.04], [1.59, 1.59, 16.3], [0.0, 0.0, 16.3], [-0.0, 12.74, 18.55], [-4.78, 7.96, 18.55], [1.59, 1.59, 20.8], [0.0, 12.74, 20.8], [-0.0, 12.74, 23.02], [-4.78, 7.96, 23.0], [1.59, 1.59, 25.21], [-6.37, 6.37, 25.25], [0.0, 0.0, 27.44], [-4.77, 7.96, 27.34], [1.59, 4.78, 7.4], [0.0, 3.18, 7.37], [0.0, 3.18, 9.57], [1.59, 4.78, 9.56], [1.59, 4.78, 11.79], [-0.0, 3.18, 11.79], [0.0, 3.18, 14.04], [1.59, 4.78, 14.04], [1.59, 4.78, 16.3], [0.0, 3.18, 16.3], [0.0, 3.18, 18.55], [1.59, 4.78, 18.55], [1.59, 4.78, 20.8], [0.0, 3.18, 20.8], [-0.0, 3.19, 23.02], [1.59, 4.78, 23.01], [1.59, 4.78, 25.24], [-0.0, 3.19, 25.25], [-0.0, 3.19, 27.45], [1.6, 4.77, 27.38], [1.59, 7.96, 7.4], [0.0, 6.37, 7.37], [0.0, 6.37, 9.57], [1.59, 7.96, 9.56], [1.59, 7.96, 11.79], [-0.0, 6.37, 11.79], [0.0, 6.37, 14.04], [1.59, 7.96, 14.04], [1.59, 7.96, 16.3], [0.0, 6.37, 16.3], [-0.0, 6.37, 18.55], [1.59, 7.96, 18.55], [1.59, 7.96, 20.8], [0.0, 6.37, 20.8], [0.0, 6.37, 23.02], [1.59, 7.96, 23.01], [1.59, 7.96, 25.24], [0.0, 6.37, 25.25], [-0.0, 6.37, 27.45], [1.59, 7.96, 27.39], [1.59, 11.14, 7.4], [0.0, 9.55, 7.37], [0.0, 9.55, 9.57], [1.59, 11.14, 9.56], [1.59, 11.15, 11.79], [-0.0, 9.55, 11.79], [-0.0, 9.55, 14.04], [1.59, 11.15, 14.04], [1.59, 11.15, 16.3], [-0.0, 9.55, 16.3], [-0.0, 9.55, 18.55], [1.59, 11.15, 18.55], [1.59, 11.15, 20.8], [-0.0, 9.55, 20.8], [0.0, 9.55, 23.02], [-4.78, 4.78, 23.01], [1.59, 11.14, 25.24], [0.0, 9.55, 25.25], [0.0, 9.55, 27.46], [-4.78, 4.79, 27.38], [-1.59, 11.14, 7.4], [-3.18, 9.55, 7.37], [-3.18, 9.55, 9.57], [4.78, 4.78, 9.56], [4.78, 4.78, 11.79], [3.18, 3.18, 11.79], [3.18, 3.18, 14.04], [4.78, 4.78, 14.04], [4.78, 4.78, 16.3], [3.18, 3.18, 16.3], [-3.18, 9.55, 18.55], [-1.59, 11.15, 18.55], [4.78, 4.78, 20.8], [-3.18, 9.55, 20.8], [-3.18, 9.55, 23.02], [4.78, 4.78, 23.01], [-1.59, 11.15, 25.23], [3.18, 3.18, 25.25], [3.18, 3.18, 27.44], [-1.59, 11.14, 27.35], [4.78, 7.96, 7.4], [3.18, 6.37, 7.37], [3.19, 6.37, 9.57], [4.78, 7.96, 9.56], [-1.59, 1.59, 11.79], [3.18, 6.37, 11.79], [3.18, 6.37, 14.04], [4.78, 7.96, 14.04], [4.78, 7.96, 16.3], [3.18, 6.37, 16.3], [3.18, 6.37, 18.55], [4.78, 7.96, 18.55], [4.78, 7.96, 20.8], [3.18, 6.37, 20.8], [3.18, 6.37, 23.02], [-1.59, 1.59, 23.01], [4.77, 7.96, 25.24], [3.18, 6.37, 25.25], [3.18, 6.37, 27.46], [-1.58, 1.59, 27.38], [2.9, 2.9, 40.62], [0.28, 0.29, 40.63], [0.07, 3.11, 40.43], [-3.26, 6.45, 40.43], [0.07, 9.49, 40.6], [3.1, 6.44, 40.6], [-3.17, 3.21, 40.46], [-0.03, 6.33, 40.46], [1.58, 7.96, 39.05], [4.77, 4.78, 39.13], [-1.57, 8.14, 39.01], [4.74, 7.78, 39.01], [1.41, 11.13, 39.01], [1.77, 4.8, 39.01], [-1.6, 4.77, 39.27], [1.58, 1.59, 38.7], [-2.98, 6.17, 37.58], [-0.21, 3.39, 37.58], [-0.02, 6.36, 37.42], [-3.17, 3.2, 37.42], [6.33, 6.34, 37.43], [3.21, 3.21, 37.43], [3.07, 6.48, 37.28], [0.11, 9.44, 37.28], [4.77, 4.78, 35.97], [1.58, 1.59, 35.85], [1.58, 4.61, 35.85], [-4.78, 4.94, 35.85], [-1.44, 1.59, 35.84], [-1.76, 7.97, 35.84], [1.59, 7.96, 35.85], [-1.6, 4.78, 35.69], [3.05, 9.41, 34.38], [0.12, 6.51, 34.38], [0.01, 9.55, 34.26], [3.17, 6.38, 34.26], [-0.01, 3.18, 34.26], [-3.2, 6.37, 34.26], [3.28, 3.29, 34.15], [-0.11, 12.63, 34.15], [1.58, 1.59, 32.79], [-1.6, 4.78, 32.7], [-1.62, 1.73, 32.67], [-1.58, 7.83, 32.67], [1.45, 4.81, 32.68], [-4.64, 4.75, 32.67], [4.77, 4.77, 32.73], [1.59, 7.97, 32.49], [3.31, 6.24, 31.19], [-0.14, 9.69, 31.19], [-0.06, 12.67, 31.1], [3.23, 3.25, 31.08], [0.0, 6.37, 31.08], [3.18, 9.55, 31.06], [-3.21, 6.39, 31.05], [0.01, 3.18, 31.06], [-1.59, 4.79, 29.52], [1.59, 7.96, 29.55], [1.6, 11.01, 29.51], [1.58, 4.91, 29.51], [-1.46, 7.94, 29.51], [4.65, 7.97, 29.51], [1.58, 1.59, 29.95], [4.78, 4.78, 29.41]], "relaxed_positions_A": [[-1.59, 4.78, 7.4], [3.18, 9.55, 7.37], [-3.18, 3.18, 9.57], [-1.59, 4.78, 9.56], [-1.59, 4.78, 11.79], [3.18, 9.55, 11.79], [-3.18, 3.18, 14.04], [-1.59, 4.78, 14.04], [-1.59, 4.78, 16.3], [-3.18, 3.18, 16.3], [3.18, 9.55, 18.55], [-1.59, 4.78, 18.55], [-1.59, 4.78, 20.8], [3.18, 9.55, 20.8], [3.18, 9.55, 23.04], [-1.59, 4.78, 23.04], [-1.59, 4.78, 25.27], [3.18, 9.55, 25.28], [-3.19, 3.18, 27.49], [-1.59, 4.78, 27.43], [-1.59, 7.96, 7.4], [-3.18, 6.37, 7.37], [-3.18, 6.37, 9.57], [-1.59, 7.96, 9.56], [-1.59, 7.96, 11.79], [-3.18, 6.37, 11.79], [-3.18, 6.37, 14.04], [-1.59, 7.96, 14.04], [-1.59, 7.96, 16.3], [-3.18, 6.37, 16.3], [-3.18, 6.37, 18.55], [-1.59, 7.96, 18.55], [-1.59, 7.96, 20.8], [-3.18, 6.37, 20.8], [-3.18, 6.37, 23.04], [-1.59, 7.96, 23.03], [-1.59, 7.96, 25.27], [-3.19, 6.37, 25.29], [-3.16, 6.34, 27.51], [-1.6, 7.96, 27.42], [-4.78, 7.96, 7.4], [0.0, 12.74, 7.37], [-6.37, 6.37, 9.57], [1.59, 1.59, 9.56], [1.59, 1.59, 11.79], [0.0, 0.0, 11.79], [0.0, 0.0, 14.04], [1.59, 1.59, 14.04], [1.59, 1.59, 16.3], [0.0, 0.0, 16.3], [0.0, 12.74, 18.55], [-4.78, 7.96, 18.55], [1.59, 1.59, 20.8], [0.0, 12.74, 20.8], [0.0, 12.74, 23.03], [-4.78, 7.96, 23.04], [1.59, 1.59, 25.27], [-6.36, 6.38, 25.28], [-0.02, -0.02, 27.49], [-4.78, 7.96, 27.51], [1.59, 4.78, 7.4], [0.0, 3.18, 7.37], [0.0, 3.18, 9.57], [1.59, 4.78, 9.56], [1.59, 4.78, 11.79], [0.0, 3.18, 11.79], [0.0, 3.18, 14.04], [1.59, 4.78, 14.04], [1.59, 4.78, 16.3], [0.0, 3.18, 16.3], [0.0, 3.18, 18.55], [1.59, 4.78, 18.55], [1.59, 4.78, 20.8], [0.0, 3.18, 20.8], [-0.0, 3.19, 23.04], [1.59, 4.77, 23.03], [1.59, 4.78, 25.27], [0.0, 3.18, 25.29], [-0.02, 3.21, 27.51], [1.59, 4.77, 27.42], [1.59, 7.96, 7.4], [0.0, 6.37, 7.37], [0.0, 6.37, 9.57], [1.59, 7.96, 9.56], [1.59, 7.96, 11.79], [0.0, 6.37, 11.79], [0.0, 6.37, 14.04], [1.59, 7.96, 14.04], [1.59, 7.96, 16.3], [0.0, 6.37, 16.3], [0.0, 6.37, 18.55], [1.59, 7.96, 18.55], [1.59, 7.96, 20.8], [0.0, 6.37, 20.8], [0.0, 6.37, 23.04], [1.59, 7.96, 23.03], [1.59, 7.96, 25.27], [-0.0, 6.37, 25.28], [0.01, 6.37, 27.49], [1.59, 7.96, 27.43], [1.59, 11.14, 7.4], [0.0, 9.55, 7.37], [0.0, 9.55, 9.57], [1.59, 11.14, 9.56], [1.59, 11.15, 11.79], [0.0, 9.55, 11.79], [0.0, 9.55, 14.04], [1.59, 11.15, 14.04], [1.59, 11.15, 16.3], [0.0, 9.55, 16.3], [0.0, 9.55, 18.55], [1.59, 11.15, 18.55], [1.59, 11.15, 20.8], [0.0, 9.55, 20.8], [0.0, 9.55, 23.04], [-4.78, 4.78, 23.03], [1.59, 11.14, 25.27], [0.0, 9.55, 25.27], [0.0, 9.55, 27.5], [-4.78, 4.78, 27.42], [-1.59, 11.14, 7.4], [-3.18, 9.55, 7.37], [-3.18, 9.55, 9.57], [4.78, 4.78, 9.56], [4.78, 4.78, 11.79], [3.18, 3.18, 11.79], [3.18, 3.18, 14.04], [4.78, 4.78, 14.04], [4.78, 4.78, 16.3], [3.18, 3.18, 16.3], [-3.18, 9.55, 18.55], [-1.59, 11.15, 18.55], [4.78, 4.78, 20.8], [-3.18, 9.55, 20.8], [-3.18, 9.55, 23.03], [4.78, 4.78, 23.03], [-1.59, 11.15, 25.25], [3.18, 3.18, 25.28], [3.21, 3.21, 27.49], [-1.59, 11.15, 27.37], [4.78, 7.96, 7.4], [3.18, 6.37, 7.37], [3.19, 6.37, 9.57], [4.78, 7.96, 9.56], [-1.59, 1.59, 11.79], [3.18, 6.37, 11.79], [3.18, 6.37, 14.04], [4.78, 7.96, 14.04], [4.78, 7.96, 16.3], [3.18, 6.37, 16.3], [3.18, 6.37, 18.55], [4.78, 7.96, 18.55], [4.78, 7.96, 20.8], [3.18, 6.37, 20.8], [3.18, 6.37, 23.04], [-1.59, 1.59, 23.03], [4.78, 7.96, 25.27], [3.18, 6.37, 25.27], [3.18, 6.37, 27.5], [-1.59, 1.59, 27.42], [2.9, 2.9, 40.66], [0.28, 0.29, 40.67], [0.07, 3.11, 40.46], [-3.26, 6.45, 40.47], [0.07, 9.49, 40.64], [3.11, 6.44, 40.64], [-3.16, 3.21, 40.5], [-0.02, 6.33, 40.49], [1.59, 7.96, 39.09], [4.77, 4.78, 39.17], [-1.56, 8.14, 39.05], [4.75, 7.78, 39.05], [1.41, 11.13, 39.05], [1.77, 4.8, 39.05], [-1.6, 4.77, 39.31], [1.59, 1.59, 38.74], [-2.98, 6.17, 37.62], [-0.21, 3.39, 37.62], [-0.02, 6.36, 37.46], [-3.17, 3.2, 37.46], [6.33, 6.34, 37.47], [3.22, 3.21, 37.47], [3.07, 6.48, 37.32], [0.11, 9.44, 37.32], [4.77, 4.78, 36.01], [1.59, 1.59, 35.88], [1.59, 4.61, 35.89], [-4.78, 4.94, 35.89], [-1.43, 1.59, 35.88], [-1.76, 7.96, 35.88], [1.59, 7.96, 35.88], [-1.59, 4.78, 35.72], [3.06, 9.41, 34.42], [0.12, 6.51, 34.42], [0.01, 9.54, 34.29], [3.17, 6.38, 34.29], [-0.01, 3.19, 34.28], [-3.18, 6.36, 34.28], [3.3, 3.3, 34.18], [-0.12, 12.62, 34.18], [1.59, 1.59, 32.9], [-1.59, 4.78, 32.67], [-1.61, 1.73, 32.7], [-1.58, 7.82, 32.7], [1.44, 4.8, 32.71], [-4.63, 4.75, 32.71], [4.77, 4.77, 32.75], [1.59, 7.96, 32.51], [3.32, 6.23, 31.25], [-0.13, 9.69, 31.25], [-0.04, 12.69, 31.16], [3.22, 3.23, 31.15], [0.01, 6.38, 31.1], [3.18, 9.54, 31.1], [-3.24, 6.42, 31.09], [0.05, 3.14, 31.09], [-1.59, 4.78, 29.59], [1.59, 7.96, 29.6], [1.59, 11.03, 29.55], [1.59, 4.89, 29.55], [-1.48, 7.97, 29.55], [4.67, 7.95, 29.55], [1.59, 1.59, 29.89], [4.78, 4.78, 29.44]], "largest_force_eV_per_A": 0.053}, "notes_on_the_results": {"warnings": ["The Fermi level has reached r²SCAN's own conduction band, whose carriers hold it back, so the barriers are less sure. The edges are read just behind the relaxed atoms."]}, "run_times": ["structure search with the learned potential PET-MAD and D3 (224 atoms): 246 s on 16 vCPUs (Intel Xeon).", "r²SCAN+rVV10 potentials and edges of a bulk crystal in our DFT code (2 atoms): 3 s on 16 vCPUs (AMD EPYC).", "HSE06 band edges of a bulk crystal in our DFT code (2 atoms): 4 s on 16 vCPUs (AMD EPYC).", "r²SCAN+rVV10 relaxation of a slab in our DFT code, 7 runs (64 to 224 atoms): 77 to 1,721 s each on 16 vCPUs (AMD EPYC).", "r²SCAN+rVV10 single point of a slab in our DFT code, 3 runs (224 atoms): 464 to 630 s each on 60 vCPUs (Intel Xeon).", "r²SCAN+rVV10 single point of a slab in our DFT code, 4 runs (64 to 160 atoms): 86 to 193 s each on 16 vCPUs (AMD EPYC, Intel Xeon)."]}